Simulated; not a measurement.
{"property": "how strain changes a point defect's energies", "host": "α-Al2O3", "formula": "Al2O3", "defect": "Se on a site of O", "symbol": "Se_O", "method": "Plane-wave PAW DFT, in a supercell of 190 sites with one k-point away from Γ, Gaussian smearing of 0.01 eV and no symmetry, at 0 K and without vibrations, dispersion or spin–orbit coupling. Each charge starts from its own lowest site, structure and spin, which a search of many sites, rebonded shapes and random moves had found in r²SCAN and HSE06, without strain. HSE06 relaxed the atoms to 0.005 eV/Å without strain, and to 0.01 at each strain of the series. DD-r²SCAN and r²SCAN each moved the atoms again, without strain. Each method has its own lattice and elastic constants, and its cutoff's middle is 510 eV in HSE06, 570 eV in DD-r²SCAN and 570 eV in r²SCAN. DD-r²SCAN is a dielectric-dependent global hybrid on r²SCAN, whose 32.2% of exact exchange is the inverse of r²SCAN's optical permittivity. G₀W₀ gives only the slope of the host's gap, on r²SCAN's orbitals and lattice and among 4×4×4 k-points. Each relaxed cell was searched for lower electronic states. A strained one starts from the unstrained structure and magnetic order, so another form may come lower under strain. Dipoles come from the stress less the perfect supercell's, averaged over the defect's own symmetry.", "known_error": "Against measurements, and as a share of their mean size, HSE06 missed the volumes of 12 dopants in Si, Ge, GaAs and diamond by 20% on average, the pressure shifts of 16 levels in Si, Ge, GaAs and InP by 19%, and the traceless dipoles of 6 defects in Si and diamond by 26%, with every clear sign right. Most of those levels' shifts are largely the band's own. No other host was checked, and so no oxide or nitride.", "definitions": "Strain and stress are positive in tension. The conventional cell's a lies along x and its b in the plane of x and y, and tensors are listed as xx, yy, zz, yz, xz and xy. The elastic dipole is minus the formation energy's slope in the strain, with the atoms' chemical potentials fixed. The relaxation volume is that energy's slope in the pressure, where 1 Å³ is 6.24 meV/GPa. It's the crystal's change of volume at a fixed number of sites. An atom's listed neighbours are only its nearest, and may leave out bonds that are over about a tenth longer. Under biaxial strain the crystal is a film on the named plane with a free face, and under uniaxial stress a bar along the named direction with free sides, both by linear elasticity. Slopes are for the printed orientation under each equivalent plane or direction. The series takes at each sign the one that lowers the energy most, as if the defect could turn. The values hold only for the printed form and its copies under the host's symmetry. Any form on an unlike site or along an unlike bond wasn't strained, though it can lie close in energy and have slopes of the other sign.", "notes": ["By the search it can also take the charge +4, +5 and +6, at which it wasn't strained."], "host_crystal": {"space_group": "R-3c", "a_b_c_Å": {"HSE06": [4.753, 4.753, 12.98], "DD-r²SCAN": [4.719, 4.719, 12.89], "r²SCAN": [4.759, 4.759, 12.996]}, "volume_per_atom_Å3": {"HSE06": 8.46, "DD-r²SCAN": 8.29, "r²SCAN": 8.5}, "bulk_modulus_GPa": {"HSE06": 258, "DD-r²SCAN": 277, "r²SCAN": 255}, "elastic_constants_in_HSE06_GPa": {"C11": 500, "C12": 166, "C13": 121, "C14": 21, "C24": -21, "C33": 503, "C44": 150, "C56": 21, "C66": 167}, "band_gap_eV": {"HSE06": 8.17, "DD-r²SCAN": 10.51, "r²SCAN": 7.15}, "gap_under_pressure_meV_per_GPa": {"HSE06": 51.3, "DD-r²SCAN": 50.2, "r²SCAN": 49.6, "G₀W₀": 56.8}}, "states": [{"charge": 0, "net_spin_μB": 0, "structure_in_HSE06": {"point_group_within_0.1_Å": "2", "in_words": "One Se has 4 Al at 2.15 to 2.24 Å, and lies 0.16 Å from a site of O, which in the perfect crystal has 4 neighbours at a mean 1.91 Å. The host's other largest moves are Al by 0.38 Å and Al by 0.38 Å.", "nearest_atoms_Å": ["Se 0.00 0.00 0.00", "Al -0.94 1.67 0.98", "Al 1.92 0.02 -0.98", "Al -0.80 -1.50 -1.46", "Al -0.91 -1.44 1.46"]}, "Bader_charges_and_volumes_in_HSE06": "Se -1.57 e and 19.9 Å³; the perfect host's Al +2.59 e and 3.1 Å³; the perfect host's O -1.72 e and 12.0 Å³", "elastic_dipole_eV": {"HSE06": [30.6, 29.5, 28.3, 4.6, -8.0, -1.0], "DD-r²SCAN": [32.4, 31.3, 30.0, 5.0, -8.7, -1.0], "r²SCAN": [30.7, 29.5, 28.4, 4.6, -8.1, -1.0]}, "relaxation_volume_Å3": {"HSE06": 18.3, "DD-r²SCAN": 18.1, "r²SCAN": 18.5}, "slopes_of_the_formation_energy": {"meV_per_%_of_biaxial_strain": {"(0 0 1)": {"HSE06": -465, "DD-r²SCAN": -492, "r²SCAN": -468}}, "meV_per_%_of_strain_under_uniaxial_stress": {"[1 0 0], [0 1 0]": {"HSE06": -162, "DD-r²SCAN": -172, "r²SCAN": -163}, "[1 1 0]": {"HSE06": -165, "DD-r²SCAN": -178, "r²SCAN": -168}}}}], "agreement_of_the_methods": "Each of the defect's volumes and slopes has 3 methods. Of the 4 that aren't close to zero, they agree on every sign, and their range is a median 6% of the largest size.", "series_in_HSE06": {"hydrostatic_pressure": {"volume_change_%": [-1.5, 0.0, 1.5], "pressure_GPa": [3.99, 0.0, -3.74], "band_gap_eV": [8.369, 8.17, 7.973], "charge_0": {"change_in_formation_energy_meV": [446, 0, -437], "mean_distance_from_Se_to_its_4_nearest_Al_Å": [2.187, 2.198, 2.209]}}, "biaxial_strain_on_(0 0 1)": {"strain_%": [-2.0, -1.0, 0.0, 1.0, 2.0], "stress_GPa": [-13.01, -6.29, 0.0, 5.88, 11.37], "volume_change_per_unit_strain": 1.52, "band_gap_eV": [8.594, 8.408, 8.17, 7.843, 7.519], "charge_0": {"change_in_formation_energy_meV": [946, 469, 0, -461, -916], "mean_distance_from_Se_to_its_4_nearest_Al_Å": [2.175, 2.186, 2.198, 2.21, 2.223]}}, "uniaxial_stress_along_[1 0 0]_unless_another_is_named": {"strain_%": [-1.0, 0.0, 1.0], "stress_GPa": [-4.3, 0.0, 4.23], "volume_change_per_unit_strain": 0.53, "band_gap_eV": [8.242, 8.17, 8.053], "charge_0": {"direction": ["[1 0 0]", null, "[1 1 0]"], "change_in_formation_energy_meV": [164, 0, -165], "mean_distance_from_Se_to_its_4_nearest_Al_Å": [2.195, 2.198, 2.204]}}}, "run_times": ["HSE06 relaxation and search for lower states of the perfect supercell, in the DFT code (190 atoms): 35 s on one H200.", "HSE06 relaxation and search for lower states, in the DFT code (190 atoms): 27 s on one H100.", "HSE06 relaxations and searches for lower states under strain of the perfect supercell, in the DFT code (190 atoms): 43 s on one H100.", "HSE06 relaxations and searches for lower states under strain of the perfect supercell, in the DFT code, 3 runs (190 atoms): 38 to 74 s each on one H200.", "HSE06 relaxations and searches for lower states under strain, in the DFT code (190 atoms): 164 s on one H100.", "DD-r²SCAN relaxation and search for lower states of the perfect supercell, in the DFT code (190 atoms): 36 s on one H200.", "DD-r²SCAN relaxation and search for lower states, in the DFT code (190 atoms): 36 s on one H100.", "r²SCAN relaxation and search for lower states of the perfect supercell, in the DFT code (190 atoms): 118 s on 8 vCPUs (AMD EPYC).", "r²SCAN relaxation and search for lower states, in the DFT code (190 atoms): 141 s on 8 vCPUs (AMD EPYC 9755)."]}